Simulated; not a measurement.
{"series": "incorporation of an adatom, as the face changes (dopant: Zn; its sublattice: cation sites; crystal: InN; cover: none)", "what_changes": "the face", "about": "These values are gathered from the members' own records, and the series may have further members that aren't given here. A pair of members is compared in the methods that have both. The methods disagree on it if two put it in opposite orders, each by more than any stated margin, and it's otherwise too close to tell if one is within that margin. Signs are counted likewise. A percentage is null where the mean size is within the margin. Agreement between methods doesn't show that they're right.", "quantities": [{"quantity": "the incorporation energy, in eV", "methods_and_checks": ["Plane-wave PAW DFT on slabs in the DFT code, with no zero-point terms. A learned potential proposed the structures, r²SCAN+rVV10 converged them, and any other method is a single point on those. This sort of energy hasn't been checked against measurements. RPBE has no dispersion term, so can put a state that dispersion binds, as it does a large adsorbed molecule, far too high. The methods' agreement is therefore also counted without it."], "members": [{"member": "(10-10)", "r²SCAN+rVV10": -0.67, "HSE06-D3(BJ)": -0.65, "rev-vdW-DF2": -0.75, "RPBE": -0.81}, {"member": "(11-20)", "r²SCAN+rVV10": -0.43, "HSE06-D3(BJ)": -0.41, "rev-vdW-DF2": -0.46, "RPBE": -0.45}], "agreement": {"margin": 0.03, "all methods but RPBE": {"on_each_member's_sign": {"agree": 2, "disagree": 0}, "on_each_pair's_order": {"agree": 1, "disagree": 0}}, "all methods": {"on_each_member's_sign": {"agree": 2, "disagree": 0}, "on_each_pair's_order": {"agree": 1, "disagree": 0}}, "HSE06-D3(BJ) against r²SCAN+rVV10": {"on_each_member's_sign": {"agree": 2, "disagree": 0}, "on_each_pair's_order": {"agree": 1, "disagree": 0}, "mean_difference": 0.02, "mean_absolute_difference_as_percent_of_the_mean_size": 3.6, "mean_absolute_difference_in_changes_between_members_as_percent_of_their_mean_size": 0.0}, "rev-vdW-DF2 against r²SCAN+rVV10": {"on_each_member's_sign": {"agree": 2, "disagree": 0}, "on_each_pair's_order": {"agree": 1, "disagree": 0}, "mean_difference": -0.055, "mean_absolute_difference_as_percent_of_the_mean_size": 10.0, "mean_absolute_difference_in_changes_between_members_as_percent_of_their_mean_size": 20.8}, "RPBE against r²SCAN+rVV10": {"on_each_member's_sign": {"agree": 2, "disagree": 0}, "on_each_pair's_order": {"agree": 1, "disagree": 0}, "mean_difference": -0.08, "mean_absolute_difference_as_percent_of_the_mean_size": 14.5, "mean_absolute_difference_in_changes_between_members_as_percent_of_their_mean_size": 50.0}}}]}